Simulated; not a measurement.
{"formula": "Sc7Ru2Se2", "space_group": "Imm2", "property": "plasma frequency and Fermi velocity", "method": {"name": "r²SCAN", "program": "The DFT code and BoltzTraP2 26.3.1", "known_error": "In our tests on 28 metals, its plasma frequencies missed the measured ones by 13% in the median and were mostly too high, most of all in the magnets Fe and FeSn, at 1.7 and 2.6 times the measured."}, "notes": ["BoltzTraP2 interpolated the bands from 485 irreducible k-points. The sums over the Fermi surface are at 300 K, without spin–orbit coupling. The plasma frequency is Drude's, unscreened. All electrons are taken to have one mean free path λ, which isn't calculated. Correlations that make electrons heavier are left out.", "These are the figures of the magnetic order that is given, and can change much with that order."], "caution": "The crystal's structure or ground state is in some doubt; see the notes after the results.", "values": {"plasma_frequency_eV": 1.48, "rms_fermi_velocity_1e5_m_per_s": 1.5, "resistivity_times_mean_free_path_1e-16_ohm_m2": 37.3, "lowest_plasma_frequency_eV": 1.26, "highest_plasma_frequency_eV": 1.66, "resistivity_times_mean_free_path_along_best_axis_1e-16_ohm_m2": 32.4, "resistivity_times_mean_free_path_along_worst_axis_1e-16_ohm_m2": 44.7, "spin_polarisation_of_current_percent": -15}, "structure": {"cell": {"a": 3.678, "b": 14.144, "c": 8.525}, "sites": [["Sc", "2a", 0, 0, 0], ["Sc", "4d", 0, 0.1257, 0.4147], ["Sc", "4d", 0, 0.3173, 0.6313], ["Sc", "4d", 0, 0.3584, 0.2571], ["Ru", "4d", 0, 0.2367, 0.937], ["Se", "2a", 0, 0, 0.6622], ["Se", "2b", 0, 0.5, 0.7566]], "relaxed_in": "r²SCAN", "starting_structure": "a guess, made by putting other elements into another crystal's structure, and relaxing or resizing it with learned potentials"}, "ground_state": {"method": "r²SCAN", "program": "dft", "energy_above_hull_meV_per_atom": 14, "magnetic_order": "ferromagnetic", "kind_of_order_is_decided_in_this_method": false}, "notes_on_the_results": {"notes": ["The plasma frequency is 1.66 eV along c, 1.49 along a and 1.26 along b, with a root mean square of 1.48.", "The resistivity times λ is 32.4 × 10⁻¹⁶ Ω m² along c, 36.9 along a and 44.7 along b, with a harmonic mean of 37.3.", "The mean plasma frequency is 0.96 eV for the majority spin and 1.12 eV for the minority spin, which add in squares. In these sums the two spins have 0.23 and 0.53 states per eV and atom, with root-mean-square velocities of 1.77 and 1.36 × 10⁵ m/s. With one relaxation time, the current's spin polarisation is 15%, in favour of the minority spin.", "The remaining notes are on the crystal's structure and ground state.", "The magnetic order is undecided, since no order with opposed spins was tried. DFT often gives a metal weak moments that the real one lacks, so this one's may not be real."]}, "run_times": {"this_property": ["r²SCAN single point with band energies, 5 runs (11 atoms, 432 k-points, spin-polarised): from 49 s (bands at 76 k-points) to 96 s (bands at 320 k-points) on 16 vCPUs (AMD EPYC), summing to 6.3 min.", "BoltzTraP2, band interpolation and Boltzmann transport, 3 runs (11 atoms, 18 bands): from 4 s (76 irreducible k-points) to 5 s (485 irreducible k-points) on 4 vCPUs (AMD EPYC), summing to 14 s.", "Together these used 1.7 vCPU-hours."]}}